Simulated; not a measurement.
{"series": "Single impacts of Ar at 5 eV on graphite(0001), aimed at point 1 of an evenly scattered sequence", "what_changes": "the angle from the normal", "about": "These values are gathered from the members' own records, and the series may have further members that aren't given here. A pair of members is compared in the methods that have both. The methods disagree on it if two put it in opposite orders, each by more than any stated margin, and it's otherwise too close to tell if one is within that margin. Signs are counted likewise. A percentage is null where the mean size is within the margin. Agreement between methods doesn't show that they're right.", "quantities": [{"quantity": "the share of its energy that the projectile takes away, in %", "methods_and_checks": ["Each value is from one trajectory of a neutral atom into a slab at rest, by Born–Oppenheimer dynamics in VASP in the functional that is named. In r²SCAN this method passed our check against measured scattering and trapping of noble gases on graphite, which doesn't test damage or sputtering. The periodic cells are small, which can change what leaves and the damage. Such cells were tested against much larger ones with Ar, on a learned potential. Where either cell lost an atom off its top, both lost as many in about 70%. The counts of broken bonds differed by 28% of their mean. Bonds are judged by distance."], "members": [{"member": "45°", "note": "In r²SCAN: The Ar is reflected, and keeps 2.72 eV (54.4% of its energy). Nothing else leaves within 224 fs. No bond is left broken or new. Its own record lists a doubt.", "r²SCAN": 54.4}, {"member": "60°", "note": "In r²SCAN: The Ar is reflected, and keeps 3.82 eV (76.3% of its energy). Nothing else leaves within 250 fs. No bond is left broken or new. Its own record lists a doubt.", "r²SCAN": 76.3}]}, {"quantity": "the projectile's greatest depth beneath the host's highest atom, in Å", "methods_and_checks": ["Each value is from one trajectory of a neutral atom into a slab at rest, by Born–Oppenheimer dynamics in VASP in the functional that is named. In r²SCAN this method passed our check against measured scattering and trapping of noble gases on graphite, which doesn't test damage or sputtering."], "members": [{"member": "45°", "note": "Its own record lists a doubt.", "r²SCAN": -2.02}, {"member": "60°", "note": "Its own record lists a doubt.", "r²SCAN": -2.26}]}, {"quantity": "the greatest kinetic energy of any of the slab's atoms, in eV", "methods_and_checks": ["Each value is from one trajectory of a neutral atom into a slab at rest, by Born–Oppenheimer dynamics in VASP in the functional that is named. In r²SCAN this method passed our check against measured scattering and trapping of noble gases on graphite, which doesn't test damage or sputtering."], "members": [{"member": "45°", "note": "Its own record lists a doubt.", "r²SCAN": 0.37}, {"member": "60°", "note": "Its own record lists a doubt.", "r²SCAN": 0.22}]}, {"quantity": "the potential energy at the step with the greatest force on the projectile, in eV", "methods_and_checks": ["Single points in VASP on structures from one r²SCAN trajectory for each member, counted from the slab at rest and the projectile far away. All the methods share those structures, and what an impact leaves is partly chance, so their agreement doesn't make a jump between members a trend. No such energy has been checked against a measurement."], "members": [{"member": "45°", "note": "Its own record lists a doubt.", "r²SCAN": 1.73, "r²SCAN+rVV10": 1.6, "PBEsol": 1.58, "RPBE": 1.99}, {"member": "60°", "note": "Its own record lists a doubt.", "r²SCAN": 0.94, "r²SCAN+rVV10": 0.85, "PBEsol": 0.88, "RPBE": 1.1}], "agreement": {"margin": 0.2, "all methods": {"on_each_member's_sign": {"agree": 2, "disagree": 0}, "on_each_pair's_order": {"agree": 1, "disagree": 0}}, "r²SCAN+rVV10 against r²SCAN": {"on_each_member's_sign": {"agree": 2, "disagree": 0}, "on_each_pair's_order": {"agree": 1, "disagree": 0}, "mean_difference": -0.11, "mean_absolute_difference_as_percent_of_the_mean_size": 8.2, "mean_absolute_difference_in_changes_between_members_as_percent_of_their_mean_size": 5.1}, "PBEsol against r²SCAN": {"on_each_member's_sign": {"agree": 2, "disagree": 0}, "on_each_pair's_order": {"agree": 1, "disagree": 0}, "mean_difference": -0.105, "mean_absolute_difference_as_percent_of_the_mean_size": 7.9, "mean_absolute_difference_in_changes_between_members_as_percent_of_their_mean_size": 11.4}, "RPBE against r²SCAN": {"on_each_member's_sign": {"agree": 2, "disagree": 0}, "on_each_pair's_order": {"agree": 1, "disagree": 0}, "mean_difference": 0.21, "mean_absolute_difference_as_percent_of_the_mean_size": 15.7, "mean_absolute_difference_in_changes_between_members_as_percent_of_their_mean_size": 12.7}}}]}